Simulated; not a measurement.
{"material": "P-4m2 Si₃Ge(210) [diamond structure (310)] on P-3m1 CaMg₂As₂(10-11)", "family": "junctions of semiconductors and insulators", "design": {"substrate": "CaMg2As2", "film": "Si3Ge", "fit": 1}, "method": "One abrupt interface between two stoichiometric slabs in vacuum, at 0 K, with the film strained to the substrate. Indices are on the axes of each space group's standard setting. Each crystal was relaxed beforehand in r²SCAN+rVV10 in VASP. The learned potential PET-MAD ranked its faces and endings, and with D3 chose the arrangement, and but for magnetic metals and some other magnets set the film's thinning and inner displacements and each slab's far face, which DFT holds as they are. r²SCAN+rVV10 in our DFT code (PAW, 480 eV, dipole correction) relaxed up to 6 Å on each side of the interface, and the same atoms of each slab alone, for up to three pairs of endings. The values are those of the pair with the highest work of separation less the cost of its two cuts, which is the potential's less what the bare slabs gain in DFT. Band edges are those of the unstrained bulk crystals in HSE06, plus any spin–orbit shift from r²SCAN in VASP, lined up by the atoms' potentials in each slab's middle, and followed to the interface along any field there.", "check_against_measurements": {"summary": "The valence offsets were compared with published measurements on 103 pairs, whatever face was measured, and the conduction offsets on 40, many of them derived from measured gaps. They were 0.91 and 0.93 eV off (root mean square). Half of the valence offsets were within 0.38 eV, but 19 missed by over 1 eV, and the worst by 3.9 eV. Sorted afterwards, those with a face that is said to be made neutral by a partly filled plane, or with a warning of a field, did no better than predicting no change, and those with a gap of over 6 eV were about 1.2 eV off. The work and the dipole are unchecked. About a fifth of the library was added after this comparison: most of its magnets, ordered alloys and semimetals, every crystal of over 24 atoms, and those with Pr, Nd or a noble gas.", "properties": {"valence offset": {"bar": "missed, with a mean error in a change of 0.92 eV, against a bar of 0.35 and 1.76 for predicting no change", "least_change_taken_as_resolved": "0.95 eV"}, "conduction offset": {"bar": "missed, with a mean error in a change of 0.70 eV, against a bar of 0.35 and 1.42 for predicting no change", "least_change_taken_as_resolved": "0.95 eV"}}}, "warnings": ["Under this face, Si₃Ge's ordered cell has planes with unlike shares of Si and Ge, where a random alloy's are alike. So its bare levels and the values belong to this ordering and ending, and needn't be the alloy's.", "Si₃Ge is a small ordered cell, which stands for a crystal whose mixed atoms are usually disordered. Its gap and band edges may differ from a random one's by a few tenths of an eV.", "Nothing tests how far the two crystals would react in time, or whether this interface could be grown. Other faces, endings or oxygen contents can give very different values."], "caution": "Some of these results are doubtful; see the notes after them.", "substrate": {"formula": "CaMg2As2", "space_group": "P-3m1", "lattice_lengths_A": [4.335, 4.335, 7.099], "face": "(10-11)", "cells_in_the_ending": 1, "outer_planes_before_relaxing": "Mg, CaAs at 0.9 Å, As at 1.3 Å, Mg at 2.0 Å", "on_the_relaxed_bare_face": "each element's outermost atom lies at a depth of 0.0 Å for Mg, 0.4 Å for As and 0.8 Å for Ca", "hse06_gap_eV": 1.84, "r2scan_rvv10_gap_without_spin_orbit_coupling_eV": 1.64, "spin_orbit_coupling_included": true, "bare_ionisation_energy_eV": 4.03, "bare_electron_affinity_eV": 2.19}, "film": {"formula": "Si3Ge", "space_group": "P-4m2", "lattice_lengths_A": [3.868, 3.868, 5.496], "face": "(210)", "cells_in_the_ending": 1, "outer_planes_before_relaxing": "Si, SiGe at 0.9 Å, Si₂ at 1.7 Å, SiGe at 2.6 Å (the cut goes through a plane of Si₂, and leaves it partly filled, with Si)", "on_the_relaxed_bare_face": "each element's outermost atom lies at a depth of 0.0 Å for Si and 0.2 Å for Ge", "note": "The lattice lengths are the unstrained crystal's, and the bare levels the strained film's.", "hse06_gap_eV": 0.82, "r2scan_rvv10_gap_without_spin_orbit_coupling_eV": 0.47, "spin_orbit_coupling_included": true, "bare_ionisation_energy_eV": 5.04, "bare_electron_affinity_eV": 4.22}, "fit": "3 cells of Si₃Ge(210) on 4 of CaMg₂As₂(10-11), with [1-20] along [1-210], in 139.3 Å² and 294 atoms; the film is strained by +0.2% and −2.6% in the plane and +1.1% along its normal", "values": {"valence_offset_eV": 0.53, "conduction_offset_eV": -0.49, "work_of_separation_J_per_m2": 0.94, "shortest_distance_across_A": 2.46, "interface_dipole_eV": 1.54, "alignment": "straddling (type I), with the lower conduction edge in Si₃Ge and the higher valence edge in Si₃Ge"}, "standard_errors": {}, "definitions": {"valence_offset_eV": "The film's valence edge less the substrate's.", "conduction_offset_eV": "The film's conduction edge less the substrate's.", "work_of_separation_J_per_m2": "The energy to part the interface into two relaxed slabs, with the film still strained.", "shortest_distance_across_A": "The shortest distance between an atom of the substrate and one of the film.", "interface_dipole_eV": "How far joining raises the film's levels against the substrate's, from where a common vacuum level puts them."}, "search": ["the learned potential PET-MAD, with D3's dispersion, relaxed 32 placings, and has a work of separation of 1.04 J/m² for this one", "CaMg₂As₂ ends, before relaxing and in one cell of its face, in Mg, CaAs at 0.9 Å, As at 1.3 Å, Mg at 2.0 Å", "Si₃Ge ends, before relaxing and in one cell of its face, in Si, SiGe at 0.9 Å, Si₂ at 1.7 Å, SiGe at 2.6 Å (the cut goes through a plane of Si₂, and leaves it partly filled, with Si)", "Si₃Ge's indices are on its ordered cell's axes, and its (210) is the (310) face of its parent diamond structure", "the far face of Si₃Ge, away from the interface, is capped with hydrogen, which the count of atoms includes"], "other_endings": [], "bonding": "shortest distance across 2.46 Å (Si–As, the film's atom first); contacts within 1.17 times their covalent radii and 0.7 Å of both atoms' shortest: Si–As 2.2 per nm² at 2.46–2.49 Å, Ge–Mg 0.7 per nm² at 2.53 Å, Si–Mg 3.6 per nm² at 2.61–2.91 Å, Ge–As 0.7 per nm² at 2.71 Å, Si–Ca 2.2 per nm² at 2.82–3.17 Å, Ge–Ca 0.7 per nm² at 3.05 Å", "structure": {"cell_A": [[-8.671, 0.0, 0.0], [0.0, -16.062, 0.0], [0.0, 0.0, 57.6]], "symbols": "Mg As Ca As Mg Mg As Ca As Mg Mg As Ca As Mg Mg As Ca As Mg Mg As Ca As Mg Mg As Ca As Mg Mg As Ca As Mg Mg As Ca As Mg Mg As Ca As Mg Mg As Ca As Mg Mg As Ca As Mg Mg As Ca As Mg Mg As Ca As Mg Mg As Ca As Mg Mg As Ca As Mg Mg As Ca As Mg Mg As Ca As Mg Mg As Ca As Mg Mg As Ca As Mg Mg As Ca As Mg Mg As Ca As Mg Mg As Ca As Mg Mg As Ca As Mg Mg As Ca As Mg Si Ge Si Si Si Ge Si Si Si Ge Si Si Si Ge Si Si Si Ge Si Si Si Ge Si Si Si Ge Si Si Si Ge Si Si Si Ge Si Si Si Ge Si Si Si Ge Si Si Si Ge Si Si Si Ge Si Si H H H H H H Si Ge Si Si Si Ge Si Si Si Ge Si Si Si Ge Si Si Si Ge Si Si Si Ge Si Si Si Ge Si Si Si Ge Si Si Si Ge Si Si Si Ge Si Si Si Ge Si Si Si Ge Si Si Si Ge Si Si H H H H H H Si Ge Si Si Si Ge Si Si Si Ge Si Si Si Ge Si Si Si Ge Si Si Si Ge Si Si Si Ge Si Si Si Ge Si Si Si Ge Si Si Si Ge Si Si Si Ge Si Si Si Ge Si Si Si Ge Si Si H H H H H H", "substrate_atoms": 120, "positions_from_the_learned_potential_A": [[-4.34, -4.22, 7.18], [-6.5, -2.89, 7.61], [-4.34, -0.7, 7.98], [-4.34, -6.64, 8.16], [-6.5, -5.38, 8.98], [-6.5, -2.49, 10.23], [-4.34, -1.15, 10.96], [-4.34, -7.01, 11.24], [-6.5, -4.87, 11.56], [-4.34, -3.55, 12.24], [-4.34, -0.7, 13.57], [-4.34, -7.42, 14.29], [-6.5, -5.27, 14.56], [-4.34, -3.11, 14.84], [-6.5, -1.8, 15.56], [-4.34, -6.98, 16.88], [-6.5, -5.67, 17.61], [-4.34, -3.51, 17.88], [-6.5, -1.35, 18.16], [-4.34, -0.04, 18.88], [-6.5, -5.22, 20.2], [-4.35, -3.94, 21.02], [-6.5, -1.75, 21.18], [-6.5, -7.58, 21.46], [-4.29, -6.35, 22.29], [-4.26, -3.38, 23.59], [-6.52, -2.21, 24.4], [-6.5, -8.16, 24.28], [-4.23, -5.83, 25.06], [-6.5, -4.64, 25.45], [-0.0, -4.22, 7.18], [-2.17, -2.89, 7.61], [-0.0, -0.7, 7.98], [-0.0, -6.64, 8.16], [-2.17, -5.38, 8.98], [-2.17, -2.49, 10.23], [-0.0, -1.15, 10.96], [-0.0, -7.01, 11.24], [-2.17, -4.87, 11.56], [-8.67, -3.55, 12.24], [-0.0, -0.7, 13.57], [-8.67, -7.42, 14.29], [-2.17, -5.27, 14.56], [-0.0, -3.11, 14.84], [-2.17, -1.8, 15.56], [-0.0, -6.98, 16.88], [-2.17, -5.67, 17.61], [-8.67, -3.51, 17.88], [-2.17, -1.35, 18.16], [-8.67, -0.04, 18.88], [-2.17, -5.22, 20.2], [-8.66, -3.93, 21.02], [-2.17, -1.76, 21.22], [-2.16, -7.62, 21.52], [-0.02, -6.34, 22.24], [-0.1, -3.39, 23.6], [-2.18, -2.04, 24.22], [-2.18, -8.22, 24.83], [-0.2, -5.78, 25.06], [-2.21, -4.14, 25.88], [-2.17, -12.25, 7.18], [-4.34, -10.92, 7.61], [-2.17, -8.73, 7.98], [-2.17, -14.67, 8.16], [-4.34, -13.41, 8.98], [-4.34, -10.52, 10.23], [-2.17, -9.19, 10.96], [-2.17, -15.05, 11.24], [-4.34, -12.9, 11.56], [-2.17, -11.58, 12.24], [-2.17, -8.73, 13.57], [-2.17, -15.46, 14.29], [-4.34, -13.3, 14.56], [-2.17, -11.14, 14.84], [-4.34, -9.83, 15.56], [-2.17, -15.01, 16.88], [-4.34, -13.7, 17.61], [-2.17, -11.54, 17.88], [-4.34, -9.38, 18.16], [-2.17, -8.07, 18.88], [-4.34, -13.25, 20.2], [-2.17, -11.94, 20.79], [-4.32, -9.78, 21.13], [-4.35, -15.68, 21.5], [-2.17, -14.33, 22.13], [-2.16, -11.4, 23.32], [-4.33, -10.09, 24.06], [-4.22, -16.01, 24.66], [-2.17, -13.83, 24.66], [-4.24, -12.39, 25.2], [-6.5, -12.25, 7.18], [-0.0, -10.92, 7.61], [-6.5, -8.73, 7.98], [-6.5, -14.67, 8.16], [-0.0, -13.41, 8.98], [-0.0, -10.52, 10.23], [-6.5, -9.19, 10.96], [-6.5, -15.05, 11.24], [-0.0, -12.9, 11.56], [-6.5, -11.58, 12.24], [-6.5, -8.73, 13.57], [-6.5, -15.46, 14.29], [-8.67, -13.3, 14.56], [-6.5, -11.14, 14.84], [-8.67, -9.83, 15.56], [-6.5, -15.01, 16.88], [-8.67, -13.7, 17.61], [-6.5, -11.54, 17.88], [-0.0, -9.38, 18.16], [-6.5, -8.07, 18.88], [-0.0, -13.25, 20.2], [-6.51, -11.95, 20.88], [-0.01, -9.78, 21.14], [-8.65, -15.67, 21.48], [-6.5, -14.34, 22.13], [-6.52, -11.39, 23.42], [-0.02, -10.11, 24.11], [-0.14, -16.0, 24.52], [-6.51, -13.83, 24.78], [-0.12, -12.44, 25.3], [-0.27, -9.38, 49.34], [-6.15, -12.18, 48.48], [-1.75, -10.95, 48.43], [-3.41, -9.65, 47.48], [-7.78, -8.31, 47.6], [-0.82, -12.29, 46.7], [-5.2, -10.93, 46.7], [-6.92, -9.61, 45.83], [-2.55, -8.3, 45.79], [-4.32, -12.29, 44.95], [-8.66, -10.91, 44.95], [-1.72, -9.61, 44.05], [-6.05, -8.31, 44.08], [-7.78, -12.28, 43.21], [-3.47, -10.91, 43.2], [-5.2, -9.6, 42.31], [-0.83, -8.3, 42.32], [-2.58, -12.28, 41.46], [-6.94, -10.91, 41.45], [-8.67, -9.6, 40.56], [-4.3, -8.3, 40.58], [-6.05, -12.28, 39.71], [-1.74, -10.91, 39.7], [-3.46, -9.6, 38.81], [-7.77, -8.3, 38.83], [-0.84, -12.28, 37.96], [-5.21, -10.91, 37.95], [-6.93, -9.6, 37.07], [-2.57, -8.3, 37.08], [-4.31, -12.28, 36.21], [-0.0, -10.91, 36.2], [-1.73, -9.6, 35.32], [-6.04, -8.3, 35.33], [-7.78, -12.28, 34.47], [-3.47, -10.91, 34.45], [-5.2, -9.6, 33.57], [-0.83, -8.3, 33.58], [-2.58, -12.28, 32.72], [-6.94, -10.91, 32.71], [-0.01, -9.62, 31.86], [-4.33, -8.25, 31.8], [-6.06, -12.28, 31.0], [-1.73, -10.9, 30.92], [-3.37, -9.47, 30.02], [-7.89, -8.29, 30.13], [-0.94, -12.41, 29.21], [-5.12, -10.84, 29.35], [-6.95, -9.68, 28.51], [-2.52, -8.46, 27.99], [-4.28, -12.31, 27.76], [-8.12, -11.47, 27.61], [-6.53, -7.93, 27.06], [-1.12, -8.32, 49.97], [-8.07, -9.9, 50.42], [-5.12, -12.86, 49.35], [-6.85, -11.2, 49.4], [-2.35, -11.82, 49.48], [-3.87, -8.75, 48.57], [-0.27, -4.03, 49.34], [-6.15, -6.83, 48.48], [-1.75, -5.6, 48.43], [-3.41, -4.29, 47.48], [-7.78, -2.96, 47.6], [-0.82, -6.93, 46.7], [-5.2, -5.58, 46.7], [-6.92, -4.25, 45.83], [-2.55, -2.94, 45.79], [-4.32, -6.94, 44.95], [-8.66, -5.55, 44.95], [-1.72, -4.26, 44.05], [-6.05, -2.95, 44.08], [-7.78, -6.92, 43.21], [-3.47, -5.56, 43.2], [-5.2, -4.25, 42.31], [-0.83, -2.95, 42.32], [-2.58, -6.92, 41.46], [-6.94, -5.56, 41.45], [-8.67, -4.25, 40.56], [-4.3, -2.95, 40.58], [-6.05, -6.92, 39.71], [-1.74, -5.56, 39.7], [-3.46, -4.25, 38.81], [-7.77, -2.95, 38.83], [-0.84, -6.92, 37.96], [-5.21, -5.56, 37.95], [-6.93, -4.25, 37.07], [-2.57, -2.95, 37.08], [-4.31, -6.92, 36.21], [-0.0, -5.56, 36.2], [-1.73, -4.25, 35.32], [-6.04, -2.95, 35.33], [-7.78, -6.92, 34.47], [-3.47, -5.56, 34.45], [-5.2, -4.25, 33.57], [-0.83, -2.95, 33.58], [-2.58, -6.92, 32.72], [-6.94, -5.56, 32.71], [-0.0, -4.27, 31.81], [-4.34, -2.93, 31.84], [-6.08, -6.87, 30.88], [-1.74, -5.56, 30.88], [-3.42, -4.14, 30.06], [-7.86, -2.98, 30.04], [-0.95, -6.97, 29.06], [-5.14, -5.41, 29.13], [-6.92, -4.17, 28.2], [-2.68, -2.95, 28.18], [-4.39, -6.97, 27.45], [-8.06, -6.14, 27.36], [-6.51, -2.09, 26.86], [-1.12, -2.97, 49.97], [-8.07, -4.55, 50.42], [-5.12, -7.51, 49.35], [-6.85, -5.84, 49.4], [-2.35, -6.47, 49.48], [-3.87, -3.4, 48.57], [-0.27, -14.73, 49.34], [-6.15, -1.47, 48.48], [-1.75, -0.24, 48.43], [-3.41, -15.0, 47.48], [-7.78, -13.67, 47.6], [-0.82, -1.58, 46.7], [-5.2, -0.22, 46.7], [-6.92, -14.96, 45.83], [-2.55, -13.65, 45.79], [-4.32, -1.58, 44.95], [-8.66, -0.2, 44.95], [-1.72, -14.96, 44.05], [-6.05, -13.66, 44.08], [-7.78, -1.57, 43.21], [-3.47, -0.2, 43.2], [-5.2, -14.96, 42.31], [-0.83, -13.66, 42.32], [-2.58, -1.57, 41.46], [-6.94, -0.2, 41.45], [-8.67, -14.96, 40.56], [-4.3, -13.66, 40.58], [-6.05, -1.57, 39.71], [-1.74, -0.2, 39.7], [-3.46, -14.96, 38.81], [-7.77, -13.66, 38.83], [-0.84, -1.57, 37.96], [-5.21, -0.2, 37.95], [-6.93, -14.96, 37.07], [-2.57, -13.66, 37.08], [-4.31, -1.57, 36.21], [-0.0, -0.2, 36.2], [-1.73, -14.96, 35.32], [-6.04, -13.66, 35.33], [-7.78, -1.57, 34.47], [-3.47, -0.2, 34.45], [-5.2, -14.96, 33.57], [-0.83, -13.66, 33.58], [-2.58, -1.57, 32.72], [-6.94, -0.2, 32.71], [-0.01, -15.0, 31.88], [-4.31, -13.64, 31.87], [-6.1, -1.58, 30.94], [-1.7, -0.25, 30.93], [-3.4, -14.93, 30.16], [-7.83, -13.69, 30.16], [-0.9, -1.61, 29.09], [-5.12, -0.16, 29.29], [-6.96, -15.03, 28.47], [-2.56, -13.9, 28.24], [-4.27, -1.26, 27.39], [-8.3, -0.52, 27.36], [-6.45, -13.18, 27.12], [-1.12, -13.68, 49.97], [-8.07, -15.26, 50.42], [-5.12, -2.16, 49.35], [-6.85, -0.49, 49.4], [-2.35, -1.11, 49.48], [-3.87, -14.11, 48.57]], "relaxed_positions_A": [[-4.34, -4.22, 7.18], [-6.5, -2.89, 7.61], [-4.34, -0.7, 7.98], [-4.34, -6.64, 8.16], [-6.5, -5.38, 8.98], [-6.5, -2.49, 10.23], [-4.34, -1.15, 10.96], [-4.34, -7.01, 11.24], [-6.5, -4.87, 11.56], [-4.34, -3.55, 12.24], [-4.34, -0.7, 13.57], [-4.34, -7.42, 14.29], [-6.5, -5.27, 14.56], [-4.34, -3.11, 14.84], [-6.5, -1.8, 15.56], [-4.34, -6.98, 16.88], [-6.5, -5.67, 17.61], [-4.34, -3.51, 17.88], [-6.5, -1.35, 18.16], [-4.34, -0.04, 18.88], [-6.5, -5.22, 20.2], [-4.35, -3.94, 21.01], [-6.51, -1.76, 21.22], [-6.5, -7.58, 21.46], [-4.28, -6.35, 22.28], [-4.25, -3.42, 23.61], [-6.52, -2.23, 24.41], [-6.42, -8.15, 24.3], [-4.24, -5.86, 25.04], [-6.49, -4.65, 25.5], [-0.0, -4.22, 7.18], [-2.17, -2.89, 7.61], [-0.0, -0.7, 7.98], [-0.0, -6.64, 8.16], [-2.17, -5.38, 8.98], [-2.17, -2.49, 10.23], [-0.0, -1.15, 10.96], [-0.0, -7.01, 11.24], [-2.17, -4.87, 11.56], [-8.67, -3.55, 12.24], [0.0, -0.7, 13.57], [-8.67, -7.42, 14.29], [-2.17, -5.27, 14.56], [0.0, -3.11, 14.84], [-2.17, -1.8, 15.56], [0.0, -6.98, 16.88], [-2.17, -5.67, 17.61], [-8.67, -3.51, 17.88], [-2.17, -1.35, 18.16], [-8.67, -0.04, 18.88], [-2.17, -5.22, 20.2], [-8.66, -3.94, 21.02], [-2.18, -1.77, 21.25], [-2.15, -7.62, 21.51], [-0.02, -6.35, 22.26], [-0.11, -3.43, 23.63], [-2.19, -2.07, 24.23], [-2.18, -8.22, 24.87], [-0.18, -5.81, 25.06], [-2.22, -4.17, 25.91], [-2.17, -12.25, 7.18], [-4.34, -10.92, 7.61], [-2.17, -8.73, 7.98], [-2.17, -14.67, 8.16], [-4.34, -13.41, 8.98], [-4.34, -10.52, 10.23], [-2.17, -9.19, 10.96], [-2.17, -15.05, 11.24], [-4.34, -12.9, 11.56], [-2.17, -11.58, 12.24], [-2.17, -8.73, 13.57], [-2.17, -15.46, 14.29], [-4.34, -13.3, 14.56], [-2.17, -11.14, 14.84], [-4.34, -9.83, 15.56], [-2.17, -15.01, 16.88], [-4.34, -13.7, 17.61], [-2.17, -11.54, 17.88], [-4.34, -9.38, 18.16], [-2.17, -8.07, 18.88], [-4.34, -13.25, 20.2], [-2.16, -11.94, 20.82], [-4.31, -9.78, 21.14], [-4.36, -15.67, 21.49], [-2.17, -14.34, 22.15], [-2.14, -11.41, 23.35], [-4.3, -10.11, 24.04], [-4.24, -16.07, 24.66], [-2.17, -13.86, 24.69], [-4.23, -12.43, 25.15], [-6.5, -12.25, 7.18], [-0.0, -10.92, 7.61], [-6.5, -8.73, 7.98], [-6.5, -14.67, 8.16], [-0.0, -13.41, 8.98], [-0.0, -10.52, 10.23], [-6.5, -9.19, 10.96], [-6.5, -15.05, 11.24], [-0.0, -12.9, 11.56], [-6.5, -11.58, 12.24], [-6.5, -8.73, 13.57], [-6.5, -15.46, 14.29], [-8.67, -13.3, 14.56], [-6.5, -11.14, 14.84], [-8.67, -9.83, 15.56], [-6.5, -15.01, 16.88], [-8.67, -13.7, 17.61], [-6.5, -11.54, 17.88], [0.0, -9.38, 18.16], [-6.5, -8.07, 18.88], [0.0, -13.25, 20.2], [-6.51, -11.95, 20.88], [0.0, -9.78, 21.16], [-8.65, -15.67, 21.47], [-6.5, -14.34, 22.14], [-6.5, -11.4, 23.43], [0.02, -10.12, 24.18], [-0.13, -16.06, 24.51], [-6.49, -13.85, 24.8], [-0.1, -12.51, 25.27], [-0.28, -9.36, 49.37], [-6.16, -12.16, 48.5], [-1.76, -10.93, 48.45], [-3.42, -9.63, 47.5], [-7.79, -8.29, 47.62], [-0.83, -12.27, 46.72], [-5.21, -10.91, 46.73], [-6.93, -9.59, 45.86], [-2.56, -8.28, 45.81], [-4.33, -12.27, 44.98], [-8.67, -10.89, 44.98], [-1.73, -9.59, 44.07], [-6.06, -8.29, 44.1], [-7.79, -12.26, 43.23], [-3.48, -10.89, 43.22], [-5.21, -9.58, 42.34], [-0.85, -8.28, 42.35], [-2.59, -12.26, 41.48], [-6.95, -10.89, 41.47], [-8.68, -9.58, 40.59], [-4.31, -8.28, 40.6], [-6.06, -12.26, 39.74], [-1.75, -10.89, 39.73], [-3.47, -9.58, 38.84], [-7.78, -8.28, 38.85], [-0.86, -12.26, 37.99], [-5.22, -10.89, 37.98], [-6.94, -9.58, 37.09], [-2.58, -8.28, 37.1], [-4.32, -12.26, 36.24], [-0.02, -10.89, 36.23], [-1.74, -9.58, 35.34], [-6.05, -8.28, 35.35], [-7.79, -12.26, 34.49], [-3.48, -10.89, 34.48], [-5.21, -9.58, 33.59], [-0.85, -8.28, 33.6], [-2.59, -12.26, 32.74], [-6.95, -10.89, 32.73], [-0.02, -9.59, 31.88], [-4.34, -8.22, 31.83], [-6.09, -12.27, 31.0], [-1.77, -10.86, 30.97], [-3.4, -9.42, 30.04], [-7.93, -8.25, 30.14], [-0.86, -12.32, 29.26], [-5.18, -10.76, 29.4], [-7.02, -9.63, 28.51], [-2.53, -8.46, 28.02], [-4.36, -12.05, 27.64], [-8.17, -11.4, 27.55], [-6.57, -7.88, 27.1], [-1.13, -8.3, 49.99], [-8.08, -9.88, 50.44], [-5.13, -12.84, 49.38], [-6.86, -11.18, 49.42], [-2.36, -11.8, 49.5], [-3.88, -8.73, 48.6], [-0.28, -4.01, 49.37], [-6.16, -6.81, 48.5], [-1.76, -5.58, 48.45], [-3.42, -4.27, 47.5], [-7.79, -2.94, 47.62], [-0.83, -6.91, 46.72], [-5.21, -5.56, 46.73], [-6.93, -4.23, 45.86], [-2.56, -2.92, 45.81], [-4.33, -6.92, 44.98], [-8.67, -5.53, 44.98], [-1.73, -4.24, 44.07], [-6.06, -2.93, 44.1], [-7.79, -6.9, 43.23], [-3.48, -5.54, 43.22], [-5.21, -4.23, 42.34], [-0.85, -2.93, 42.35], [-2.59, -6.9, 41.48], [-6.95, -5.54, 41.47], [-8.68, -4.23, 40.59], [-4.31, -2.93, 40.6], [-6.06, -6.9, 39.74], [-1.75, -5.54, 39.73], [-3.47, -4.23, 38.84], [-7.78, -2.93, 38.85], [-0.86, -6.9, 37.99], [-5.22, -5.54, 37.98], [-6.94, -4.23, 37.09], [-2.58, -2.93, 37.1], [-4.32, -6.9, 36.24], [-0.02, -5.54, 36.23], [-1.74, -4.23, 35.34], [-6.05, -2.93, 35.35], [-7.79, -6.9, 34.49], [-3.48, -5.54, 34.48], [-5.21, -4.23, 33.59], [-0.85, -2.93, 33.6], [-2.59, -6.9, 32.74], [-6.95, -5.54, 32.73], [-0.02, -4.26, 31.84], [-4.35, -2.9, 31.86], [-6.1, -6.86, 30.9], [-1.76, -5.54, 30.92], [-3.44, -4.12, 30.09], [-7.87, -2.96, 30.07], [-0.99, -6.93, 29.1], [-5.15, -5.4, 29.17], [-6.92, -4.15, 28.24], [-2.66, -2.97, 28.2], [-4.41, -6.98, 27.5], [-8.1, -6.1, 27.41], [-6.49, -2.09, 26.89], [-1.13, -2.95, 49.99], [-8.08, -4.53, 50.44], [-5.13, -7.49, 49.38], [-6.86, -5.82, 49.42], [-2.36, -6.45, 49.5], [-3.88, -3.38, 48.6], [-0.28, -14.71, 49.37], [-6.16, -1.45, 48.5], [-1.76, -0.22, 48.45], [-3.42, -14.98, 47.5], [-7.79, -13.65, 47.62], [-0.83, -1.56, 46.72], [-5.21, -0.2, 46.73], [-6.93, -14.94, 45.86], [-2.56, -13.63, 45.81], [-4.33, -1.56, 44.98], [-8.67, -0.18, 44.98], [-1.73, -14.94, 44.07], [-6.06, -13.64, 44.1], [-7.79, -1.55, 43.23], [-3.48, -0.18, 43.22], [-5.21, -14.94, 42.34], [-0.85, -13.63, 42.35], [-2.59, -1.55, 41.48], [-6.95, -0.18, 41.47], [-8.68, -14.94, 40.59], [-4.31, -13.63, 40.6], [-6.06, -1.55, 39.74], [-1.75, -0.18, 39.73], [-3.47, -14.94, 38.84], [-7.78, -13.63, 38.85], [-0.86, -1.55, 37.99], [-5.22, -0.18, 37.98], [-6.94, -14.94, 37.09], [-2.58, -13.63, 37.1], [-4.32, -1.55, 36.24], [-0.02, -0.18, 36.23], [-1.74, -14.94, 35.34], [-6.05, -13.63, 35.35], [-7.79, -1.55, 34.49], [-3.48, -0.18, 34.48], [-5.21, -14.94, 33.59], [-0.85, -13.63, 33.6], [-2.59, -1.55, 32.74], [-6.95, -0.18, 32.73], [-0.03, -14.98, 31.91], [-4.33, -13.6, 31.89], [-6.12, -1.57, 30.97], [-1.67, -0.27, 30.94], [-3.46, -15.03, 30.24], [-7.83, -13.7, 30.19], [-0.89, -1.61, 29.1], [-5.17, -0.19, 29.29], [-6.98, -15.03, 28.48], [-2.84, -13.47, 28.69], [-4.24, -1.29, 27.43], [-8.3, -0.54, 27.36], [-6.49, -13.17, 27.16], [-1.13, -13.66, 49.99], [-8.08, -15.24, 50.44], [-5.13, -2.14, 49.38], [-6.86, -0.47, 49.42], [-2.36, -1.09, 49.5], [-3.88, -14.09, 48.6]], "largest_force_eV_per_A": 0.047}, "notes_on_the_results": {"warnings": ["Si₃Ge's bare levels, and so the dipole, are those of its partly filled plane, and may be far from a real surface's. So may the line-up, where the crystals hardly bond.", "The joined cell has next to no gap in r²SCAN, so the offsets depend on how the states there are filled.", "Alone, the slab of Si₃Ge has rearranged, moving an atom of Si by 1.3 Å, much as in the joined cell. Its bare levels are that slab's, and the work is measured against it."]}, "run_times": ["structure search with the learned potential PET-MAD and D3 (294 atoms): 992 s on 16 vCPUs (AMD EPYC).", "r²SCAN+rVV10 potentials and edges of a bulk crystal in our DFT code, 2 runs (4 to 5 atoms): 4 to 8 s each on 16 vCPUs (AMD EPYC).", "HSE06 band edges of a bulk crystal in our DFT code, 2 runs (4 to 5 atoms): 7 to 8 s each on 16 vCPUs (AMD EPYC).", "r²SCAN+rVV10 relaxation of a slab in our DFT code, 3 runs (120 to 294 atoms): 211 to 2,142 s each on 16 vCPUs (AMD EPYC).", "r²SCAN+rVV10 single point of a slab in our DFT code (294 atoms): 289 s on 60 vCPUs (AMD EPYC).", "r²SCAN+rVV10 single point of a slab in our DFT code, 2 runs (120 to 174 atoms): 168 to 212 s each on 16 vCPUs (AMD EPYC)."]}